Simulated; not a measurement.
{"property": "segregation of a dopant, solute or vacancy to a planar fault", "host": "RuAl", "host_structure": "B2", "fault": "antiphase boundary on (1 1 2), with a shift of 1/2[1 1 -1]", "guest": "Pt on a site of Al", "series": ["Guests on sites of Al at the antiphase boundary on (1 1 2), with a shift of 1/2[1 1 -1] in B2 RuAl"], "definition": "A segregation energy is that of the cell with the guest at a site, less that with it at the reference, 11.6 Å from the fault's middle. A negative one means that the fault binds the guest. As the clean fault relaxed, its two sides moved 0.5 Å sideways from the ideal structure's.", "method": "r²SCAN, with plane waves and PAW, in a fixed periodic cell of 160 sites, in which the faults lie 24 Å apart and the guest 8.4 Å from its images. The learned potential PET-MAD, which knows no charge, relaxed 15 starts, with the guest or its neighbours pushed off each site. r²SCAN relaxed every atom, from each ideal site and from a form off it, keeping each start's symmetry. The plane waves faded out smoothly about a cutoff of 570 eV, with Gaussian smearing of 0.2 eV, and energies are taken to zero width. It was relaxed on 3×3×1 k-points, and its energy is on 9×7×2. The DFT code's search for lower electronic states ran on each final structure, on the coarser mesh, and included magnetic ones. PBEsol and RPBE repeated the main sites as single points on r²SCAN's structures, at 360 and 360 eV. The structures were scaled by 0.998 for PBEsol and 1.013 for RPBE, which brings the pure host to that functional's own volume. There is no spin–orbit coupling, and no vibration or temperature. Neighbours are listed out to 3.15 Å, or to 1.22 times the nearest one's distance if that is more.", "known_errors": "These segregation energies haven't been checked against measurements. Wider or longer cells, or denser k-meshes, moved the energies of ten substitutional solutes in nonmagnetic elemental metals by 0.005 eV (5%) on average, and at most by 0.02. Larger cells weren't tried in compounds. A search with three times the starts and no symmetry changed one of 13 cases drawn at random, none of them an interstitial, by over 0.01 eV. That was Ni in TiN, by 0.06, which can leave its site in several directions. A metal's expansion is an estimate, corrected by the finer mesh's stress and a guessed stiffness, and can differ by 0.05 Å from its relaxed structure's.", "doubts": ["Some of these results are doubtful; see the notes after them."], "segregation_energy_on_the_site_nearest_the_fault's_middle_eV": {"r2SCAN": -1.199, "PBEsol": -1.04, "RPBE": -0.972}, "agreement": "The methods agree on the sign. They span 0.227, or 21% of their mean size.", "sites": [{"height_ang": -0.69, "segregation_energy_eV": {"r2SCAN": -1.199, "PBEsol": -1.04, "RPBE": -0.972}, "r2SCAN": {"without_the_guest": {"neighbours_ang": "1 Ru at 2.486, 2 Ru at 2.511, 1 Ru at 2.580, 1 Ru at 2.591, 2 Al at 2.611, 1 Ru at 2.814, 3 Al at 2.938, 1 Al at 2.968", "bader_charge_e": 1.97}, "neighbours_ang": "2 Al at 2.518, 1 Al at 2.577, 1 Ru at 2.607, 2 Ru at 2.675, 1 Ru at 2.695, 1 Ru at 2.775, 1 Ru at 2.822, 2 Ru at 2.911", "move_off_the_site_ang": 0.44, "bader_charge_e": -1.5, "segregation_on_the_coarser_mesh_eV": -1.232}}, {"height_ang": -1.89, "segregation_energy_eV": {"r2SCAN": -0.512, "PBEsol": -0.504, "RPBE": -0.456}, "r2SCAN": {"without_the_guest": {"neighbours_ang": "2 Ru at 2.516, 1 Ru at 2.557, 1 Ru at 2.589, 1 Ru at 2.594, 2 Ru at 2.650, 1 Al at 2.876, 1 Ru at 2.903, 2 Al at 2.937, 1 Al at 2.968, 2 Al at 3.023", "bader_charge_e": 2.05}, "neighbours_ang": "1 Ru at 2.607, 2 Ru at 2.619, 1 Al at 2.645, 1 Ru at 2.647, 1 Ru at 2.678, 2 Ru at 2.683, 2 Al at 2.729, 1 Ru at 2.773, 1 Al at 3.149", "move_off_the_site_ang": 0.35, "bader_charge_e": -1.13, "segregation_on_the_coarser_mesh_eV": -0.558}}, {"height_ang": -3.09, "segregation_energy_eV": {"r2SCAN": 0.146}, "r2SCAN": {"without_the_guest": {"neighbours_ang": "1 Ru at 2.551, 2 Ru at 2.568, 1 Ru at 2.580, 1 Ru at 2.589, 1 Ru at 2.643, 2 Ru at 2.648, 1 Al at 2.940, 1 Al at 2.945, 2 Al at 2.952, 2 Al at 3.023", "bader_charge_e": 2.1}, "neighbours_ang": "4 Ru at 2.597, 1 Ru at 2.624, 1 Ru at 2.638, 2 Ru at 2.673, 1 Al at 2.913, 2 Al at 2.961, 1 Al at 2.987, 2 Al at 3.014", "move_off_the_site_ang": 0.04, "bader_charge_e": -0.7, "segregation_on_the_coarser_mesh_eV": 0.103}}, {"height_ang": -10.35, "segregation_energy_eV": {"r2SCAN": -0.012}, "r2SCAN": {"without_the_guest": {"neighbours_ang": "8 Ru at 2.583, 3 Al at 2.982, 3 Al at 2.985", "bader_charge_e": 2.12}, "neighbours_ang": "2 Ru at 2.607, 5 Ru at 2.613, 1 Ru at 2.619, 4 Al at 2.978, 2 Al at 2.982", "move_off_the_site_ang": 0.0, "bader_charge_e": -0.66, "segregation_on_the_coarser_mesh_eV": -0.025}}, {"height_ang": -11.57, "role": "the reference", "stands_at_eV": 0.0, "r2SCAN": {"without_the_guest": {"neighbours_ang": "8 Ru at 2.583, 5 Al at 2.982, 1 Al at 2.985", "bader_charge_e": 2.12}, "neighbours_ang": "2 Ru at 2.607, 4 Ru at 2.612, 2 Ru at 2.618, 4 Al at 2.978, 2 Al at 2.981", "move_off_the_site_ang": 0.0, "bader_charge_e": -0.66}}], "relaxation_volume_at_the_reference_from_the_cell's_pressure_r2SCAN_ang3": 3.5, "clean_fault_r2SCAN": {"energy_mJ_per_m2": 942, "expansion_along_the_normal_ang": 0.1, "volume_for_each_site_ang3": 13.33}, "perfect_crystal_r2SCAN": {"space_group": "Pm-3m (221)", "unstrained_cell_to_which_the_indices_refer": {"a_ang": 2.983, "b_ang": 2.983, "c_ang": 2.983, "alpha": 90.0, "beta": 90.0, "gamma": 90.0}, "bulk_modulus_at_fixed_shape_and_sites_GPa": 220}, "structures_r2SCAN": {"about": "The atoms are those nearest the guest, in Å from it, with z along the fault's normal.", "cell_ang": [[8.438, 0.0, 0.0], [0.0, 10.334, 0.0], [0.0, -1.344, 24.459]], "at_a_height_of_-0.69_ang": ["Pt 0.000 0.000 0.000", "Al 2.095 0.811 1.137", "Al -2.095 0.811 1.137", "Al 0.000 -0.933 2.403", "Ru 0.000 -2.583 -0.353", "Ru 2.089 -0.846 -1.440", "Ru -2.089 -0.846 -1.440", "Ru 0.000 2.683 -0.253", "Ru 0.000 0.945 -2.610", "Ru 0.000 1.719 2.238", "Ru 2.093 -1.770 0.981", "Ru -2.093 -1.770 0.981", "Al 2.125 1.788 -1.584", "Al -2.125 1.788 -1.584", "Al 0.000 -1.626 -2.811", "Ru 2.117 -0.119 3.471", "Ru -2.117 -0.119 3.471", "Ru 2.106 3.346 1.017", "Ru -2.106 3.346 1.017", "Ru 0.000 -3.493 2.146", "Al 4.219 0.077 -0.371", "Al 2.113 -3.401 -1.626", "Al -2.113 -3.401 -1.626", "Al 2.104 0.139 -3.958", "Al -2.104 0.139 -3.958", "Al 0.000 3.555 -2.785", "Al 0.000 0.715 4.717"], "at_the_reference": ["Pt 0.000 0.000 0.000", "Ru 0.000 2.606 0.000", "Ru 0.000 -2.607 0.000", "Ru -2.131 0.873 1.232", "Ru -2.130 -0.872 -1.236", "Ru 2.131 0.873 1.232", "Ru 2.130 -0.872 -1.236", "Ru 0.000 -0.872 2.468", "Ru 0.000 0.871 -2.470", "Al 0.000 1.716 2.431", "Al 0.000 -1.719 -2.432", "Al -2.110 -1.717 1.214", "Al 2.110 -1.717 1.214", "Al -2.109 1.718 -1.218", "Al 2.109 1.718 -1.218", "Al 4.219 -0.003 -0.002", "Al 0.000 3.452 -2.440", "Al -2.114 3.454 1.219", "Al -2.115 0.006 3.662", "Al 0.000 -3.453 2.440", "Al -2.113 -3.453 -1.223", "Al 2.114 3.454 1.219", "Al 2.115 0.006 3.662", "Al 2.113 -3.453 -1.223", "Al -2.115 -0.002 -3.667", "Al 2.115 -0.002 -3.667"]}, "notes_on_the_results": {"doubts": ["The guest made whole atomic planes slide, by up to 0.33 Å, which a lone guest couldn't do, so its energy there may be too low."]}, "run_times": ["r²SCAN relaxation of the perfect crystal, in the DFT code (2 atoms): 15 s on 8 vCPUs (AMD EPYC).", "a search of a boundary's structures on the learned potential PET-MAD (40 atoms): 31 s on 16 vCPUs (Intel Xeon).", "r²SCAN relaxation of a fault, with single points of it and of the perfect crystal, in the DFT code (40 atoms): 887 s on 16 vCPUs (AMD EPYC).", "a search of a guest's sites and forms on the learned potential PET-MAD (160 atoms): 59 s on 16 vCPUs (AMD EPYC).", "r²SCAN runs of the wide cell without a guest, in the DFT code, 2 runs (160 atoms): 160 to 278 s each on 16 vCPUs (AMD EPYC).", "r²SCAN relaxation and single point of a guest at one site, in the DFT code, 8 runs (160 atoms): 1,197 to 2,730 s each on 16 vCPUs (AMD EPYC, Intel Xeon, Intel Xeon 6975P-C).", "r²SCAN relaxation and single point of a guest at one site, in the DFT code, 2 runs (160 atoms): 2,060 to 2,831 s each on 32 vCPUs (AMD EPYC 9755, Intel Xeon).", "PBEsol search for the perfect crystal's volume, in the DFT code (2 atoms): 6 s on 8 vCPUs (AMD EPYC).", "PBEsol single points on r²SCAN's structures, in the DFT code, 3 runs (160 atoms): 374 to 842 s each on 16 vCPUs (AMD EPYC, AMD EPYC 9755).", "RPBE search for the perfect crystal's volume, in the DFT code (2 atoms): 9 s on 8 vCPUs (AMD EPYC).", "RPBE single points on r²SCAN's structures, in the DFT code, 3 runs (160 atoms): 454 to 588 s each on 16 vCPUs (AMD EPYC, Intel Xeon, Intel Xeon 6975P-C)."]}